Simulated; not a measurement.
{"reaction": "TaI5 + Zn(C2H5)2 → Ta(C2H5)I4 + Zn(C2H5)I", "what": "Exchange of ligands in the gas: I on Ta changes places with C2H5 on the Zn of Zn(C2H5)2.", "about": "One reaction of two uncharged molecules in the gas. The first is a precursor for atomic layer or chemical vapour deposition, a fragment of one or the product of its earlier exchanges, and the other a co-reactant, etchant, by-product or radical that it may meet. Such reactions run where doses overlap, and are only analogues of those on a surface. The reaction was listed by rule, so the same pair may react faster in another way, and its molecules may never have been made. Each is taken as a monomer, though some, such as BH3 and many of Al's, dimerise. Formulas show which atoms are joined, and no multiple bonds.", "method": {"program": "PySCF 2.15.1, in Gaussian basis sets with density fitting. Elements beyond Kr have scalar-relativistic core potentials, and lighter ones no relativity.", "search": "The learned potential OrbMol-v2 searched each molecule's shapes, conformers and spins. It sought the path from random guesses with the bonds half made, and by drawing the free molecules together, and followed each saddle down on both sides. Isomers of one complex are taken to interconvert freely.", "structures": "The lowest few forms of each molecule and the lowest path's saddles were relaxed in ωB97X-D3(BJ), in def2-TZVP with def2-SVP on C and H. So were that path's intermediates, and the reactants' complex and the deepest one where the potential binds them by over 34 kJ/mol, in one whole spin. That functional also gave the harmonic vibrations (by finite differences), the dipoles, the Mayer bond orders and the Hirshfeld charges, whose free atoms are spherical, spin-restricted Hartree–Fock ones.", "energies": "Single points on those structures in def2-TZVPD, with no counterpoise correction. ωB97M-V is the main method, and each molecule has the spin that is lowest in it. Open shells are unrestricted, and so is a singlet saddle, pair's complex or molecule with a partly filled d shell, where ωB97X-D3(BJ) finds that lower. Those states were tested for stability only in that functional, from which the others start. The d⁰ molecules of Cr, Ru and Os were tested too, unless a doubt says otherwise, but are taken as open shells only where all four functionals prefer that by 8 kJ/mol or more, since exact exchange favours it. Other singlet molecules are restricted and untested. r²SCAN has no exact exchange, and usually puts barriers too low. Spin–orbit coupling is left out, but for the levels of free O, OH and halogen atoms, which are from separate first-order PBE0 runs in our DFT code.", "CCSD(T)": "On restricted Hartree–Fock orbitals with a frozen core, in def2-TZVPP, plus MP2's change on going to def2-QZVPP. It isn't extrapolated to a complete basis. Transition metals' outer s and p shells, and the d shells of Ga to Br and In to I, are correlated in these valence bases with no counterpoise correction, which overbinds their saddles and complexes (by up to 26 kJ/mol, or 39%, in a few tests in MP2).", "thermal_terms": "Ideal gases at 1 bar, of rigid rotors with unscaled harmonic vibrations, each in one conformer. The entropy of modes under about 100 cm⁻¹ is damped by Grimme's formula. All the methods share these terms.", "rates": "Transition-state theory from the free reactants over each saddle, with Eckart's tunnelling. That is in series with their meeting, as hard spheres 5 Å across, and with the products' parting, by detailed balance with such a meeting (or for a single product, with its falling apart at kT/h). They're forward rates, in the limit of high pressure, with any complex in a steady state. An error of 10 kJ/mol changes one eightfold at 300 °C. The shared entropies' error can be tenfold too, and isn't in the spread."}, "known_errors": ["Against measurements on small molecules, ωB97M-V missed three of our five marks. Its reaction enthalpies are off by 7 kJ/mol on average (8%) in 27 cases with no transition metal, which passed, and by 20 (24%) in 14 with one, which missed. Its 16 rates of abstraction are off threefold on average, which passed. Its 12 other rates are off twentyfold, and their changes between like cases by 106%, which missed. The worst are its only two of transition metals: Ti(NMe2)4 with NH3 is ten million times too slow, for no known reason, and Fe(CO)4 with H2, which changes spin, 20,000 times too fast. Its 20 activation energies are off by 7 kJ/mol (42%), which missed. In that order CCSD(T), which lacks that Ti case, is off by 6%, 16%, elevenfold, eightfold and 21%. Four more cases have no calculated rate. Nearly all the rates are of silanes and germanes, and none is of Mo, W, Ru, Rh or Ir, nor of an exchange between centres, a silylation, an addition to an oxo or a transfer of O.", "In 47 random cases with a rate, most of them small, a separate search from other random starts gave one over ten times higher in 1 (2%), by 300,000 times, and over ten times lower in 2.", "DFT refines only the potential's lowest saddle for a stage, unless that fails. "], "molecules": {"TaI5": {"spin": "singlet", "reacting_bonds": ["Ta–I 2.61 Å, order 1.26"], "charges_e": ["Ta +0.34"], "dipole_D": 0.01, "symmetry_number": 6}, "Zn(C2H5)2": {"spin": "singlet", "reacting_bonds": ["Zn–C 1.96 Å, order 0.97"], "charges_e": ["Zn +0.48"], "dipole_D": 0.13, "symmetry_number": 2}, "Ta(C2H5)I4": {"spin": "singlet", "reacting_bonds": ["Ta–C 2.14 Å, order 1.07"], "charges_e": ["Ta +0.43"], "dipole_D": 1.39, "symmetry_number": 1}, "Zn(C2H5)I": {"spin": "singlet", "reacting_bonds": ["Zn–I 2.42 Å, order 1.10"], "charges_e": ["Zn +0.45"], "dipole_D": 2.2, "symmetry_number": 1}}, "reaction_enthalpy_at_298_K_kJ_mol": {"ωB97M-V": -74.2, "PW6B95-D3(BJ)": -60.9, "PBE0-D3(BJ)": -64.0, "r²SCAN-D4": -62.7, "CCSD(T)": -60.5, "range": "13.7 kJ/mol, 21% of their mean size", "signs": "agree"}, "of_which_zero_point_kJ_mol": 2.5, "reaction_entropy_at_298_K_J_mol_K": 5.4, "ωB97M-V_reaction_free_energy_at_1_bar_kJ_mol": {"100 °C": -76.5, "200 °C": -77.4, "300 °C": -78.5, "400 °C": -79.5}, "paths": [{"whole_spin": "singlet", "tries": 80, "path": "The lowest found. A lower one may exist.", "stages": [{"no_barrier": "On the potential the free reactants can fall together into the products' complex with no barrier. ωB97X-D3(BJ) single points at 23 places on that approach, from +16 to -135 kJ/mol over those molecules in their lowest spins, show none over 4 kJ/mol, though one between two of them wouldn't show, and that functional and basis tend to bind more than ωB97M-V does."}], "lowest_complexes_found": [{"what": "the products' complex", "enthalpy_over_the_free_reactants_at_298_K_kJ_mol": {"ωB97M-V": -128.9, "PW6B95-D3(BJ)": -131.5, "PBE0-D3(BJ)": -122.9, "r²SCAN-D4": -105.2, "range": "26.3 kJ/mol, 22% of their mean size", "signs": "agree"}, "entropy_at_298_K_J_mol_K": -172.4, "parting": ["Ta–I 2.83 Å, order 0.77", "Zn–C 4.48 Å, order 0.00"], "forming": ["Ta–C 2.12 Å, order 1.16", "Zn–I 2.66 Å, order 0.48"], "other_bonds_between_the_two": ["Ta–H 2.48 Å, order 0.12", "I–Zn 2.71 Å, order 0.41", "I–Zn 2.69 Å, order 0.42"], "charge_on_the_first_reactants_atoms_e": 0.0}]}], "rates": {"no_saddle": "The methods enter only by the reaction's free energy, so their agreement says nothing of the rate's error.", "°C": [100, 200, 300, 400], "log10_rate_constant_cm3_per_molecule_and_s": {"hard spheres": [-9.7, -9.6, -9.6, -9.5]}, "ωB97M-V_log10_chance_per_collision": [0.0, 0.0, 0.0, 0.0], "ωB97M-V_limited_at_300_°C_by": "the reactants' meeting, so this is only a ceiling, and the need to line up can make the real rate far lower"}, "run_times": ["search over shapes, conformers and spins, with the learned potential OrbMol-v2, 4 runs (6 to 15 atoms): 17 to 46 s each on 4 vCPUs (AMD EPYC).", "ωB97X-D3(BJ) relaxations and vibrations, and single points in four functionals, in PySCF, 3 runs (6 to 15 atoms): 303 to 1,809 s each on 8 vCPUs (AMD EPYC).", "ωB97X-D3(BJ) relaxations and vibrations, and single points in four functionals, in PySCF (9 atoms): 239 s on 4 vCPUs (AMD EPYC).", "search for a reaction's path, with the learned potential OrbMol-v2 (21 atoms): 770 s on 16 vCPUs (AMD EPYC).", "ωB97X-D3(BJ) single points along a path, in PySCF (21 atoms): 908 s on 32 vCPUs (AMD EPYC).", "ωB97X-D3(BJ) relaxation of a complex, its vibrations, and single points in four functionals, in PySCF (21 atoms): 4,173 s on 32 vCPUs (AMD EPYC).", "CCSD(T) in a triple-zeta basis, and MP2 in that and a quadruple-zeta one, in PySCF, 2 runs (6 to 12 atoms): 3,998 to 7,574 s each on 32 vCPUs (AMD EPYC, Intel Xeon).", "CCSD(T) in a triple-zeta basis, and MP2 in that and a quadruple-zeta one, in PySCF, 2 runs (9 to 15 atoms): 576 to 1,568 s each on 16 vCPUs (AMD EPYC)."]}